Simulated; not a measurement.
{"title": "Hf dissolved in Ta₅N₆", "series": ["Guests in Ta₅N₆, between the sites", "Guests in Ta₅N₆, on the Ta site", "Hf in conducting nitrides, between the sites", "Hf in conducting nitrides, on a metal's site"], "method": "Plane-wave PAW DFT in our DFT code, in a neutral periodic cell of the ideal crystal, of fixed size, at 0 K, with no zero-point energy or spin–orbit coupling. The learned potential PET-MAD-S 1.6 proposed starting structures, and gives none of the values. r²SCAN relaxed them with quicker settings: a 2×2×1 k-mesh, a smearing of 0.2 eV, coarser grids, larger cores for a host's late metals, and plane waves that fade out around 390 eV. r²SCAN's energies are single points at those structures, on a 7×7×3 mesh (interpolated from a coarser one) with that cutoff at 510 eV and a search for lower electronic and magnetic states, and are extrapolated from a smearing of 0.1 eV to none. PBEsol, RPBE and optB86b-vdW gave single points on the coarse mesh, with spin only where r²SCAN has moments and with those structures stretched to each one's own lattice, and take r²SCAN's correction for the mesh. Tantalum has 13 valence electrons.", "definitions": "A solution energy is that of putting one guest atom in the crystal, and is positive where that costs energy. The guest comes from hexagonal close-packed Hf. A removed host atom joins its own pure element (body-centred cubic Ta; N₂ gas), so energies for different sites aren't for one equilibrium. A relaxation volume is by how much the defect would swell the crystal at a fixed shape (which the bulk modulus also assumes), from the cell's pressure. The strain energy is roughly what that swelling would take off the solution energy, and hasn't been taken off.", "known_errors": "These solution energies haven't been checked against measurements. In tests, a final mesh 1.6 times as dense moved 9 solution energies by 0.03 eV on average (0.9% of their size, and 0.06 eV at most). Cells of twice the size moved 15 solution energies by 0.05 eV on average (1.4% of their size, and 0.19 eV at most). VASP in our DFT code's place moved 9 solution energies by 0.01 eV on average (0.3% of their size, and 0.03 eV at most).", "host": {"name": "Ta₅N₆", "structure": "Nb₅N₆ type, with ordered metal vacancies", "space_group": "P6_3/mcm (193)", "r²SCAN lattice constants, Å": [5.186, 5.186, 10.42], "r²SCAN bulk modulus, GPa": 306, "supercell": "176 sites, at least 10.37 Å from their images", "formation energy, eV per atom": {"r²SCAN": -1.3, "PBEsol": -1.31, "RPBE": -0.93, "optB86b-vdW": -1.3}, "r²SCAN mean Bader charges, e": {"Ta": 2.05, "N": -1.71}}, "sites": {"on the Ta site": {"solution energy, eV": {"against pure Ta": {"r²SCAN": -1.97, "PBEsol": -1.71, "RPBE": -1.74, "optB86b-vdW": -1.78}}, "agreement": "r²SCAN, PBEsol, RPBE and optB86b-vdW put it from -1.97 to -1.71 eV, a spread of 13% of r²SCAN's value.", "in r²SCAN": {"guest's nearest atoms' distances, Å": {"N": [2.16, 2.16, 2.16, 2.16, 2.16, 2.16]}, "guest's Bader charge, e": 2.32, "guest's Bader volume, Å³": 9.9, "guest's moment, μB": 0.0, "relaxation volume, Å³": 2.5, "those distances in the perfect crystal, Å": {"N": [2.13, 2.13, 2.13, 2.13, 2.13, 2.13]}, "guest's distance from the site, Å": 0.0, "largest move of a host atom, Å": 0.04, "strain energy of the fixed cell, eV": 0.0, "atoms around the guest (x y z from it, Å)": "N 0.81 -1.53 -1.28; N -1.73 0.06 -1.28; N 0.92 1.47 -1.28; N 1.73 0.06 1.29; N -0.82 -1.53 1.29; N -0.92 1.47 1.28; Ta 0.00 -3.02 0.00; Ta 2.62 1.51 0.00; Ta -2.62 1.51 0.00; Ta 1.75 -0.05 -2.61; Ta -0.84 1.54 -2.61; Ta -0.92 -1.50 -2.61; Ta 0.92 -1.50 2.61; Ta -1.76 -0.05 2.61; Ta 0.84 1.54 2.61", "each Wyckoff site's energy over the lowest, with the quicker settings, eV": [["4d", 0.0], ["6g", 0.79]]}}, "added, as an interstitial": {"solution energy, eV": {"r²SCAN": -0.28, "PBEsol": -0.37, "RPBE": 0.2, "optB86b-vdW": -0.39}, "agreement": "r²SCAN, PBEsol, RPBE and optB86b-vdW put it from -0.39 to 0.20 eV, a spread of 211% of r²SCAN's value, and differ on its sign.", "in r²SCAN": {"form": "The guest is on a site of Ta, 0.09 Å from its centre. An atom of Ta (3.2 Å from the guest) lies off the sites, 2.14 Å from an atom of N.", "guest's nearest atoms' distances, Å": {"N": [2.1, 2.13, 2.17, 2.19, 2.2, 2.24]}, "guest's Bader charge, e": 2.33, "guest's Bader volume, Å³": 10.0, "guest's moment, μB": 0.0, "relaxation volume, Å³": 10.8, "atoms around the guest (x y z from it, Å)": "N 0.79 1.45 1.30; N -0.80 1.47 -1.32; N -1.74 -0.17 1.29; N 1.74 -0.15 -1.32; N 0.87 -1.60 1.23; N -0.88 -1.57 -1.33; Ta -0.04 3.03 -0.01; Ta -2.66 -1.62 -0.03; Ta -0.94 1.41 2.63; Ta 1.72 -0.05 2.62; Ta 2.77 -1.50 -0.04; Ta 0.93 1.42 -2.66; Ta -1.74 -0.04 -2.66; Ta -0.17 -3.18 -0.02; Ta -0.87 -1.61 2.68; Ta 0.86 -1.61 -2.69", "strain energy of the fixed cell, eV": 0.06}}}, "notes_on_the_results": {"doubts": ["In r²SCAN this ideal crystal would gain by forming vacancies at any chemical potentials, so a real one probably differs from it, and nothing is given for an equilibrium."]}, "run_times": ["r²SCAN relaxation of the perfect supercell, in our DFT code (176 atoms): 78 s on 16 vCPUs (AMD EPYC).", "r²SCAN single points at the full cutoff, on the fine mesh with a search for lower electronic states, and on the coarse mesh, in our DFT code (176 atoms): 936 s on 32 vCPUs (Intel Xeon).", "single points in PBEsol, RPBE, optB86b-vdW, in our DFT code (176 atoms): 136 s on 8 vCPUs (AMD EPYC).", "relaxations of a reference crystal or molecule in each functional, in our DFT code, 8 runs (1 to 22 atoms): 5 to 45 s each on 8 vCPUs (AMD EPYC).", "a search for single sites' forms with the learned potential PET-MAD-S 1.6, which only proposes structures (176 atoms): 251 s on 4 vCPUs (AMD EPYC).", "r²SCAN relaxations of one site, in our DFT code (176 atoms): 235 s on 8 vCPUs (Intel Xeon 6975P-C).", "r²SCAN single points at the full cutoff, on the fine mesh with a search for lower electronic states, and on the coarse mesh, in our DFT code, 7 runs (176 to 177 atoms): 44 to 56 s each on one H100.", "single points in PBEsol, RPBE, optB86b-vdW, in our DFT code, 2 runs (176 to 177 atoms): 14 to 45 s each on one H100.", "a search for forms and paths with the learned potential PET-MAD-S 1.6, which only proposes structures (177 atoms): 9,110 s on 8 vCPUs (AMD EPYC).", "a stretch of the search for the lowest path, which is many r²SCAN relaxations and elastic bands, in our DFT code, 2 runs (177 atoms): 526 to 686 s each on one H100.", "a search for forms and paths with the learned potential PET-OMat-S 1.0, which only proposes structures (177 atoms): 4,638 s on 8 vCPUs (AMD EPYC)."]}